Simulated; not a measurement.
{"material": "P4/nmm SnO(001) on C2/c CaAl₄O₇(110)", "family": "junctions of semiconductors and insulators", "design": {"substrate": "CaAl4O7", "film": "SnO", "fit": 1}, "method": "One abrupt interface between two stoichiometric slabs in vacuum, at 0 K, with the film strained to the substrate. Each crystal was relaxed beforehand in r²SCAN+rVV10 in VASP. The learned potential PET-MAD ranked its faces and endings, and with D3 chose the arrangement, and but for a ferromagnet set the film's thinning and inner displacements and each slab's far face, which DFT holds as they are. r²SCAN+rVV10 in our DFT code (PAW, 480 eV, dipole correction) relaxed up to 6 Å on each side of the interface, and the same atoms of each slab alone, for up to three pairs of endings. The values are those of the pair with the highest work of separation less what its two cuts cost in the potential. Band edges are those of the unstrained bulk crystals in HSE06, plus any spin–orbit shift from r²SCAN in VASP, lined up by the atoms' potentials in each slab's middle, and followed to the interface along any field there.", "check_against_measurements": {"summary": "The valence offsets were compared with published measurements on 103 pairs, whatever face was measured, and the conduction offsets on 40, many of them derived from measured gaps. They were 0.91 and 0.93 eV off (root mean square). Half of the valence offsets were within 0.38 eV, but 19 missed by over 1 eV, and the worst by 3.9 eV. Sorted afterwards, those with a face that is said to be made neutral by a partly filled plane, or with a warning of a field, did no better than predicting no change, and those with a gap of over 6 eV were about 1.2 eV off. The work and the dipole are unchecked. About a fifth of the library was added after this comparison: most of its magnets, ordered alloys and semimetals, every crystal of over 24 atoms, and those with Pr, Nd or a noble gas.", "properties": {"valence offset": {"bar": "missed, with a mean error in a change of 0.92 eV, against a bar of 0.35 and 1.76 for predicting no change", "least_change_taken_as_resolved": "0.95 eV"}, "conduction offset": {"bar": "missed, with a mean error in a change of 0.70 eV, against a bar of 0.35 and 1.42 for predicting no change", "least_change_taken_as_resolved": "0.95 eV"}}}, "warnings": ["Nothing tests whether the two crystals would react, or whether this interface could be grown. Other faces, endings or oxygen contents can give very different values."], "caution": "Some of these results are doubtful; see the notes after them.", "substrate": {"formula": "CaAl4O7", "space_group": "C2/c", "lattice_lengths_A": [12.825, 8.862, 5.441], "face": "(110)", "cells_in_the_ending": 1, "outer_planes_before_relaxing": "AlO, O₂ at 0.6 Å, Ca at 0.9 Å, AlO at 1.3 Å", "hse06_gap_eV": 5.88, "spin_orbit_coupling_included": false, "bare_ionisation_energy_eV": 7.37, "bare_electron_affinity_eV": 1.49}, "film": {"formula": "SnO", "space_group": "P4/nmm", "lattice_lengths_A": [3.797, 3.797, 4.771], "face": "(001)", "cells_in_the_ending": 1, "outer_planes_before_relaxing": "Sn, O₂ at 1.2 Å, Sn at 2.3 Å", "hse06_gap_eV": 0.24, "spin_orbit_coupling_included": true, "bare_ionisation_energy_eV": 4.39, "bare_electron_affinity_eV": 4.14}, "fit": "6 cells of SnO(001) on 2 of CaAl₄O₇(110), with [1-20] along [1-12], in 82.4 Å² and 264 atoms; the film is strained by −0.3% and −4.5% in the plane and +2.1% along its normal", "values": {"valence_offset_eV": 2.65, "conduction_offset_eV": -2.98, "work_of_separation_J_per_m2": 0.63, "shortest_distance_across_A": 2.69, "interface_dipole_eV": -0.33, "alignment": "straddling (type I), with the lower conduction edge in SnO and the higher valence edge in SnO"}, "standard_errors": {}, "definitions": {"valence_offset_eV": "The film's valence edge less the substrate's.", "conduction_offset_eV": "The film's conduction edge less the substrate's.", "work_of_separation_J_per_m2": "The energy to part the interface into two relaxed slabs, with the film still strained.", "shortest_distance_across_A": "The shortest distance between an atom of the substrate and one of the film.", "interface_dipole_eV": "How far joining raises the film's levels against the substrate's, from where a common vacuum level puts them."}, "search": ["the learned potential PET-MAD, with D3's dispersion, relaxed 32 placings, and has a work of separation of 0.63 J/m² for this one", "CaAl₄O₇ ends, before relaxing and in one cell of its face, in AlO, O₂ at 0.6 Å, Ca at 0.9 Å, AlO at 1.3 Å", "SnO ends, before relaxing and in one cell of its face, in Sn, O₂ at 1.2 Å, Sn at 2.3 Å"], "other_endings": [], "bonding": "shortest distance across 2.69 Å (Sn–Al, the film's atom first); contacts within 1.17 times their covalent radii and 0.7 Å of both atoms' shortest: Sn–Al 2.4 per nm² at 2.69–2.74 Å, Sn–Ca 2.4 per nm² at 3.28–3.36 Å", "structure": {"cell_A": [[3.602, 7.574, 0.0], [-7.28, 7.574, 0.0], [0.0, 0.0, 60.48]], "symbols": "O Al O O Ca Al O Al O O Al O O Al O O Al O Al Ca O O Al O O Al O O Ca Al O Al O O Al O O Al O O Al O Al Ca O O Al O O Al O O Ca Al O Al O O Al O O Al O O Al O Al Ca O O Al O O Al O O Ca Al O Al O O Al O O Al O O Al O Al Ca O O Al O O Al O O Ca Al O Al O O Al O O Al O O Al O Al Ca O O Al O O Al O O Ca Al O Al O O Al O O Al O O Al O Al Ca O O Al O Sn O O Sn Sn O O Sn Sn O O Sn Sn O O Sn Sn O O Sn Sn O O Sn Sn O O Sn Sn O O Sn Sn O O Sn Sn O O Sn Sn O O Sn Sn O O Sn Sn O O Sn Sn O O Sn Sn O O Sn Sn O O Sn Sn O O Sn Sn O O Sn Sn O O Sn Sn O O Sn Sn O O Sn Sn O O Sn Sn O O Sn Sn O O Sn Sn O O Sn Sn O O Sn Sn O O Sn Sn O O Sn Sn O O Sn Sn O O Sn", "substrate_atoms": 144, "positions_from_the_learned_potential_A": [[2.7, 5.92, 7.73], [-1.3, 5.22, 8.22], [-5.18, 9.49, 8.36], [-0.08, 6.34, 8.49], [-6.9, 8.29, 8.69], [1.55, 6.05, 9.05], [-3.09, 11.34, 9.13], [-4.71, 10.55, 9.57], [1.46, 4.41, 9.83], [2.26, 7.3, 10.01], [-0.07, 3.7, 10.49], [0.31, 2.02, 10.72], [-4.23, 9.95, 11.17], [-3.67, 8.29, 11.35], [-0.59, 4.67, 11.81], [0.2, 7.55, 11.89], [-6.4, 8.87, 12.21], [-2.53, 8.14, 12.72], [0.09, 5.97, 12.72], [-4.16, 11.36, 13.13], [1.7, 5.65, 13.31], [-5.89, 9.85, 13.53], [2.81, 6.86, 13.96], [-1.02, 6.2, 14.07], [-2.74, 10.94, 14.96], [0.72, 2.71, 15.07], [2.13, 7.29, 15.5], [1.82, 3.91, 15.72], [0.4, 5.78, 15.9], [-3.84, 11.18, 16.31], [0.61, 1.42, 16.31], [-2.8, 8.27, 16.82], [-3.95, 9.59, 17.13], [-3.16, 12.49, 17.21], [-5.52, 8.88, 17.67], [0.4, 7.2, 17.87], [3.12, 7.54, 18.35], [-3.68, 13.44, 18.55], [-6.03, 9.82, 19.01], [2.04, 5.16, 19.09], [0.88, 6.48, 19.4], [-0.68, 5.75, 19.9], [-5.35, 11.14, 19.91], [-2.32, 8.97, 20.32], [-3.74, 10.84, 20.5], [1.4, 7.46, 20.72], [-0.79, 4.47, 21.15], [0.82, 3.81, 21.26], [-6.34, 8.55, 22.15], [-4.73, 7.89, 22.25], [-3.31, 12.47, 22.68], [-3.62, 9.09, 22.91], [-5.04, 10.96, 23.09], [-0.17, 1.22, 23.5], [0.62, 6.63, 23.53], [-0.96, 5.87, 24.01], [3.35, 7.22, 24.36], [0.5, 2.54, 24.41], [1.77, 6.49, 24.91], [-4.92, 12.42, 25.09], [-0.36, 5.16, 25.5], [-0.01, 3.47, 25.76], [1.33, 7.43, 26.3], [-3.4, 10.35, 26.31], [-4.5, 11.75, 26.69], [1.18, 3.39, 27.09], [-3.51, 8.7, 27.06], [-0.57, 6.53, 27.4], [-0.08, 0.93, 27.92], [-3.92, 12.71, 27.96], [-6.11, 9.65, 28.24], [-4.63, 8.8, 28.4], [-2.74, 5.92, 7.73], [-3.14, 12.8, 8.22], [0.26, 9.49, 8.36], [-5.52, 6.34, 8.49], [-1.46, 8.29, 8.69], [-3.9, 6.05, 9.05], [-1.25, 3.77, 9.13], [0.73, 10.55, 9.57], [-3.98, 4.41, 9.83], [-3.18, 7.3, 10.01], [-1.91, 11.27, 10.49], [-1.52, 9.59, 10.72], [1.21, 9.95, 11.17], [1.77, 8.29, 11.35], [-2.43, 12.24, 11.81], [-5.25, 7.55, 11.89], [-0.95, 8.87, 12.21], [2.91, 8.14, 12.72], [-5.35, 5.97, 12.72], [-2.32, 3.78, 13.13], [-3.74, 5.65, 13.31], [-0.44, 9.85, 13.53], [-2.63, 6.86, 13.96], [-2.86, 13.77, 14.07], [-0.9, 3.36, 14.96], [-1.12, 10.28, 15.07], [-3.31, 7.29, 15.5], [-3.62, 3.91, 15.72], [-5.04, 5.78, 15.9], [-2.01, 3.6, 16.31], [-1.23, 9.0, 16.31], [2.64, 8.27, 16.82], [1.49, 9.59, 17.13], [-1.33, 4.92, 17.21], [-0.08, 8.88, 17.67], [-5.04, 7.2, 17.87], [-2.32, 7.54, 18.35], [-1.84, 5.87, 18.55], [-0.59, 9.82, 19.01], [-3.4, 5.16, 19.09], [-4.56, 6.48, 19.4], [-2.52, 13.32, 19.9], [0.09, 11.14, 19.91], [-0.48, 1.39, 20.32], [-1.9, 3.26, 20.5], [-4.05, 7.46, 20.72], [-2.63, 12.04, 21.15], [-1.02, 11.38, 21.26], [-0.9, 8.55, 22.15], [0.72, 7.89, 22.25], [-1.47, 4.9, 22.68], [1.82, 9.09, 22.91], [-3.2, 3.39, 23.09], [-2.01, 8.77, 23.5], [-4.82, 6.58, 23.46], [-2.81, 13.45, 23.99], [-2.11, 7.19, 24.33], [-1.33, 10.1, 24.38], [-3.69, 6.43, 24.84], [-3.07, 4.8, 25.07], [-2.19, 12.74, 25.47], [-1.85, 11.05, 25.72], [-4.22, 7.44, 26.13], [-1.55, 2.77, 26.4], [-2.68, 4.17, 26.69], [-0.68, 10.96, 27.06], [1.92, 8.76, 27.26], [-6.06, 6.61, 27.33], [-1.87, 8.42, 27.55], [-2.14, 5.15, 27.96], [-0.82, 9.63, 28.17], [0.71, 8.93, 28.54], [0.15, 4.78, 52.75], [0.16, 2.89, 51.6], [-1.66, 4.78, 51.51], [-1.65, 2.89, 50.37], [0.16, 4.78, 47.74], [0.17, 2.89, 46.6], [-1.65, 4.78, 46.52], [-1.65, 2.89, 45.38], [0.16, 4.78, 42.87], [0.17, 2.89, 41.73], [-1.65, 4.78, 41.65], [-1.65, 2.89, 40.51], [0.16, 4.78, 38.0], [0.17, 2.89, 36.86], [-1.65, 4.78, 36.78], [-1.65, 2.89, 35.64], [0.11, 4.84, 33.03], [0.16, 2.9, 32.06], [-1.62, 4.83, 31.7], [-1.54, 2.9, 30.45], [0.14, 8.57, 52.75], [0.15, 6.68, 51.6], [-1.67, 8.57, 51.51], [-1.67, 6.68, 50.37], [0.15, 8.57, 47.74], [0.15, 6.67, 46.6], [-1.67, 8.57, 46.52], [-1.66, 6.67, 45.38], [0.15, 8.57, 42.87], [0.15, 6.67, 41.73], [-1.67, 8.57, 41.65], [-1.66, 6.67, 40.51], [0.15, 8.57, 38.0], [0.15, 6.67, 36.86], [-1.67, 8.57, 36.78], [-1.66, 6.67, 35.64], [0.24, 8.61, 32.89], [0.14, 6.74, 31.89], [-1.69, 8.68, 31.82], [-1.63, 6.68, 30.58], [-3.47, 4.78, 52.75], [0.13, 10.46, 51.6], [-1.69, 12.36, 51.51], [-1.68, 10.46, 50.37], [-3.47, 4.78, 47.74], [0.14, 10.46, 46.6], [-1.68, 12.35, 46.52], [-1.67, 10.46, 45.38], [-3.47, 4.78, 42.87], [0.14, 10.46, 41.73], [-1.68, 12.35, 41.65], [-1.67, 10.46, 40.51], [-3.47, 4.78, 38.0], [0.14, 10.46, 36.86], [-1.68, 12.35, 36.78], [-1.67, 10.46, 35.64], [-3.42, 4.73, 32.87], [0.23, 10.45, 31.63], [-1.64, 12.25, 31.66], [-1.67, 10.42, 30.62], [-3.49, 8.57, 52.75], [-3.48, 6.68, 51.6], [-5.3, 8.57, 51.51], [-5.29, 6.68, 50.37], [-3.48, 8.57, 47.74], [-3.47, 6.67, 46.6], [-5.29, 8.57, 46.52], [-5.29, 6.67, 45.38], [-3.48, 8.57, 42.87], [-3.47, 6.67, 41.73], [-5.29, 8.57, 41.65], [-5.29, 6.67, 40.51], [-3.48, 8.57, 38.0], [-3.47, 6.67, 36.86], [-5.29, 8.57, 36.78], [-5.29, 6.67, 35.64], [-3.55, 8.58, 32.9], [-3.5, 6.69, 31.79], [-5.35, 8.56, 31.63], [-5.26, 6.64, 30.5], [-3.5, 12.36, 52.75], [-3.49, 10.46, 51.6], [1.97, 4.78, 51.51], [-5.31, 10.46, 50.37], [-3.49, 12.35, 47.74], [-3.49, 10.46, 46.6], [1.97, 4.78, 46.52], [-5.3, 10.46, 45.38], [-3.49, 12.35, 42.87], [-3.49, 10.46, 41.73], [1.97, 4.78, 41.65], [-5.3, 10.46, 40.51], [-3.49, 12.35, 38.0], [-3.49, 10.46, 36.86], [1.97, 4.78, 36.78], [-5.3, 10.46, 35.64], [-3.5, 12.37, 32.87], [-3.57, 10.49, 31.63], [1.9, 4.8, 31.78], [-5.47, 10.54, 30.7], [0.17, 0.99, 52.75], [-3.51, 14.25, 51.6], [1.95, 8.57, 51.51], [1.96, 6.68, 50.37], [0.17, 0.99, 47.74], [-3.5, 14.25, 46.6], [1.96, 8.57, 46.52], [1.97, 6.67, 45.38], [0.17, 0.99, 42.87], [-3.5, 14.25, 41.73], [1.96, 8.57, 41.65], [1.97, 6.67, 40.51], [0.17, 0.99, 38.0], [-3.5, 14.25, 36.86], [1.96, 8.57, 36.78], [1.97, 6.67, 35.64], [0.14, 0.92, 32.91], [-3.48, 14.15, 31.68], [2.03, 8.54, 31.61], [1.92, 6.65, 30.46]], "relaxed_positions_A": [[2.7, 5.92, 7.73], [-1.3, 5.22, 8.22], [-5.18, 9.49, 8.36], [-0.08, 6.34, 8.49], [-6.9, 8.29, 8.69], [1.55, 6.05, 9.05], [-3.09, 11.34, 9.13], [-4.71, 10.55, 9.57], [1.46, 4.41, 9.83], [2.26, 7.3, 10.01], [-0.07, 3.7, 10.49], [0.31, 2.02, 10.72], [-4.23, 9.95, 11.17], [-3.67, 8.29, 11.35], [-0.59, 4.67, 11.81], [0.2, 7.55, 11.89], [-6.4, 8.87, 12.21], [-2.53, 8.14, 12.72], [0.09, 5.97, 12.72], [-4.16, 11.36, 13.13], [1.7, 5.65, 13.31], [-5.89, 9.85, 13.53], [2.81, 6.86, 13.96], [-1.02, 6.2, 14.07], [-2.74, 10.94, 14.96], [0.72, 2.71, 15.07], [2.13, 7.29, 15.5], [1.82, 3.91, 15.72], [0.4, 5.78, 15.9], [-3.84, 11.18, 16.31], [0.61, 1.42, 16.31], [-2.8, 8.27, 16.82], [-3.95, 9.59, 17.13], [-3.16, 12.49, 17.21], [-5.52, 8.88, 17.67], [0.4, 7.2, 17.87], [3.12, 7.54, 18.35], [-3.68, 13.44, 18.55], [-6.03, 9.82, 19.01], [2.04, 5.16, 19.09], [0.88, 6.48, 19.4], [-0.68, 5.75, 19.9], [-5.35, 11.14, 19.91], [-2.32, 8.97, 20.32], [-3.74, 10.84, 20.5], [1.4, 7.46, 20.72], [-0.79, 4.47, 21.15], [0.82, 3.81, 21.26], [-6.34, 8.55, 22.15], [-4.73, 7.89, 22.25], [-3.31, 12.47, 22.68], [-3.62, 9.09, 22.91], [-5.04, 10.96, 23.09], [-0.17, 1.22, 23.5], [0.63, 6.63, 23.53], [-0.95, 5.87, 24.0], [3.36, 7.22, 24.36], [0.5, 2.54, 24.41], [1.78, 6.49, 24.91], [-4.95, 12.41, 25.09], [-0.39, 5.16, 25.51], [-0.02, 3.47, 25.76], [1.33, 7.43, 26.3], [-3.41, 10.34, 26.3], [-4.5, 11.75, 26.67], [1.18, 3.39, 27.09], [-3.52, 8.71, 27.05], [-0.59, 6.54, 27.4], [-0.08, 0.94, 27.94], [-3.9, 12.68, 27.96], [-6.11, 9.66, 28.25], [-4.63, 8.81, 28.39], [-2.74, 5.92, 7.73], [-3.14, 12.8, 8.22], [0.26, 9.49, 8.36], [-5.52, 6.34, 8.49], [-1.46, 8.29, 8.69], [-3.9, 6.05, 9.05], [-1.25, 3.77, 9.13], [0.73, 10.55, 9.57], [-3.98, 4.41, 9.83], [-3.18, 7.3, 10.01], [-1.91, 11.27, 10.49], [-1.52, 9.59, 10.72], [1.21, 9.95, 11.17], [1.77, 8.29, 11.35], [-2.43, 12.24, 11.81], [-5.25, 7.55, 11.89], [-0.95, 8.87, 12.21], [2.91, 8.14, 12.72], [-5.35, 5.97, 12.72], [-2.32, 3.78, 13.13], [-3.74, 5.65, 13.31], [-0.44, 9.85, 13.53], [-2.63, 6.86, 13.96], [-2.86, 13.77, 14.07], [-0.9, 3.36, 14.96], [-1.12, 10.28, 15.07], [-3.31, 7.29, 15.5], [-3.62, 3.91, 15.72], [-5.04, 5.78, 15.9], [-2.01, 3.6, 16.31], [-1.23, 9.0, 16.31], [2.64, 8.27, 16.82], [1.49, 9.59, 17.13], [-1.33, 4.92, 17.21], [-0.08, 8.88, 17.67], [-5.04, 7.2, 17.87], [-2.32, 7.54, 18.35], [-1.84, 5.87, 18.55], [-0.59, 9.82, 19.01], [-3.4, 5.16, 19.09], [-4.56, 6.48, 19.4], [-2.52, 13.32, 19.9], [0.09, 11.14, 19.91], [-0.48, 1.39, 20.32], [-1.9, 3.26, 20.5], [-4.05, 7.46, 20.72], [-2.63, 12.04, 21.15], [-1.02, 11.38, 21.26], [-0.9, 8.55, 22.15], [0.72, 7.89, 22.25], [-1.47, 4.9, 22.68], [1.82, 9.09, 22.91], [-3.2, 3.39, 23.09], [-2.01, 8.77, 23.5], [-4.81, 6.58, 23.46], [-2.8, 13.46, 23.99], [-2.1, 7.19, 24.33], [-1.32, 10.09, 24.39], [-3.68, 6.44, 24.83], [-3.1, 4.8, 25.07], [-2.22, 12.74, 25.47], [-1.86, 11.05, 25.71], [-4.23, 7.44, 26.12], [-1.55, 2.77, 26.4], [-2.69, 4.16, 26.68], [-0.69, 10.97, 27.07], [1.91, 8.76, 27.26], [-6.08, 6.61, 27.32], [-1.88, 8.42, 27.54], [-2.14, 5.14, 27.97], [-0.83, 9.62, 28.16], [0.69, 8.92, 28.53], [0.13, 4.78, 52.6], [0.14, 2.89, 51.45], [-1.68, 4.78, 51.36], [-1.68, 2.89, 50.22], [0.14, 4.78, 47.59], [0.14, 2.89, 46.45], [-1.68, 4.78, 46.37], [-1.67, 2.89, 45.23], [0.14, 4.78, 42.72], [0.14, 2.89, 41.58], [-1.68, 4.78, 41.5], [-1.67, 2.89, 40.36], [0.14, 4.78, 37.85], [0.14, 2.89, 36.71], [-1.68, 4.78, 36.63], [-1.67, 2.89, 35.49], [0.1, 4.84, 33.03], [0.14, 2.89, 32.06], [-1.64, 4.83, 31.72], [-1.57, 2.9, 30.47], [0.12, 8.57, 52.6], [0.12, 6.68, 51.45], [-1.7, 8.57, 51.36], [-1.69, 6.68, 50.22], [0.12, 8.57, 47.59], [0.13, 6.67, 46.45], [-1.69, 8.57, 46.37], [-1.68, 6.67, 45.23], [0.12, 8.57, 42.72], [0.13, 6.67, 41.58], [-1.69, 8.57, 41.5], [-1.68, 6.67, 40.36], [0.12, 8.57, 37.85], [0.13, 6.67, 36.71], [-1.69, 8.57, 36.63], [-1.68, 6.67, 35.49], [0.21, 8.6, 32.9], [0.13, 6.73, 31.89], [-1.71, 8.66, 31.81], [-1.65, 6.68, 30.58], [-3.5, 4.78, 52.6], [0.11, 10.46, 51.45], [-1.71, 12.36, 51.36], [-1.7, 10.46, 50.22], [-3.49, 4.78, 47.59], [0.12, 10.46, 46.45], [-1.7, 12.35, 46.37], [-1.7, 10.46, 45.23], [-3.49, 4.78, 42.72], [0.12, 10.46, 41.58], [-1.7, 12.35, 41.5], [-1.7, 10.46, 40.36], [-3.49, 4.78, 37.85], [0.12, 10.46, 36.71], [-1.7, 12.35, 36.63], [-1.7, 10.46, 35.49], [-3.44, 4.74, 32.88], [0.21, 10.45, 31.67], [-1.66, 12.25, 31.66], [-1.69, 10.42, 30.64], [-3.51, 8.57, 52.6], [-3.5, 6.68, 51.45], [-5.32, 8.57, 51.36], [-5.32, 6.68, 50.22], [-3.5, 8.57, 47.59], [-3.5, 6.67, 46.45], [-5.32, 8.57, 46.37], [-5.31, 6.67, 45.23], [-3.5, 8.57, 42.72], [-3.5, 6.67, 41.58], [-5.32, 8.57, 41.5], [-5.31, 6.67, 40.36], [-3.5, 8.57, 37.85], [-3.5, 6.67, 36.71], [-5.32, 8.57, 36.63], [-5.31, 6.67, 35.49], [-3.56, 8.55, 32.91], [-3.51, 6.68, 31.78], [-5.37, 8.55, 31.64], [-5.28, 6.64, 30.51], [-3.52, 12.36, 52.6], [-3.52, 10.46, 51.45], [1.94, 4.78, 51.36], [-5.33, 10.46, 50.22], [-3.52, 12.35, 47.59], [-3.51, 10.46, 46.45], [1.95, 4.78, 46.37], [-5.32, 10.46, 45.23], [-3.52, 12.35, 42.72], [-3.51, 10.46, 41.58], [1.95, 4.78, 41.5], [-5.32, 10.46, 40.36], [-3.52, 12.35, 37.85], [-3.51, 10.46, 36.71], [1.95, 4.78, 36.63], [-5.32, 10.46, 35.49], [-3.52, 12.36, 32.87], [-3.58, 10.48, 31.63], [1.88, 4.78, 31.76], [-5.49, 10.51, 30.72], [0.14, 0.99, 52.6], [-3.53, 14.25, 51.45], [1.93, 8.57, 51.36], [1.94, 6.68, 50.22], [0.15, 0.99, 47.59], [-3.52, 14.25, 46.45], [1.94, 8.57, 46.37], [1.94, 6.67, 45.23], [0.15, 0.99, 42.72], [-3.52, 14.25, 41.58], [1.94, 8.57, 41.5], [1.94, 6.67, 40.36], [0.15, 0.99, 37.85], [-3.52, 14.25, 36.71], [1.94, 8.57, 36.63], [1.94, 6.67, 35.49], [0.12, 0.91, 32.91], [-3.5, 14.15, 31.68], [2.01, 8.53, 31.6], [1.89, 6.64, 30.46]], "largest_force_eV_per_A": 0.019}, "notes_on_the_results": {"warnings": ["r²SCAN all but closes SnO's gap, so its edges are less sure."]}, "run_times": ["structure search with the learned potential PET-MAD and D3 (264 atoms): 561 s on 16 vCPUs (AMD EPYC).", "r²SCAN+rVV10 potentials and edges of a bulk crystal in our DFT code, 2 runs (4 to 24 atoms): 5 to 7 s each on 16 vCPUs (AMD EPYC, Intel Xeon).", "HSE06 band edges of a bulk crystal in our DFT code, 2 runs (4 to 24 atoms): 8 to 12 s each on 16 vCPUs (AMD EPYC).", "r²SCAN+rVV10 relaxation of a slab in our DFT code, 3 runs (120 to 264 atoms): 64 to 719 s each on 16 vCPUs (AMD EPYC).", "r²SCAN+rVV10 single point of a slab in our DFT code, 3 runs (120 to 264 atoms): 72 to 428 s each on 16 vCPUs (AMD EPYC, Intel Xeon)."]}